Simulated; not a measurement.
{"formula": "AuTeO4", "space_group": "Cmmm", "property": "Bader charges", "method": {"name": "r²SCAN+rVV10, with Bader's analysis of the density", "program": "our DFT code", "known_error": "In our tests on over 100 crystals, our DFT code's and VASP's mean charges of an element differed by 0.01 e in the median, and by about 0.3 e at most, in perchlorates, where our DFT code's match a calculation with all the electrons."}, "notes": ["Sites are numbered by element in the order of the structure's list, and are given only where an element's atoms differ by 0.05 e or more.", "A Bader charge is not an oxidation state: in a salt it's usually smaller, and in an alloy it also counts how the atoms share the space.", "Our own script averages the atoms' charges, and gives any maximum of the density on a bond between two like atoms of a non-metal or metalloid to those atoms.", "Electrons between the atoms, as in an electride, count as an atom's unless the density has a maximum there.", "The values leave out spin–orbit coupling."], "structure": {"cell": {"a": 6.581, "b": 8.153, "c": 3.148}, "sites": [["Au", "2a", 0, 0, 0], ["Te", "2c", 0.5, 0, 0.5], ["O", "4h", 0.2014, 0, 0.5], ["O", "4i", 0, 0.3441, 0]], "relaxed_in": "r²SCAN+rVV10", "starting_structure": "a guess, made by putting other elements into another crystal's structure, and relaxing or resizing it with learned potentials"}, "values": {"mean_charges_e": {"Au": 1.14, "Te": 3.1, "O": -1.06}, "charges_of_unlike_sites_e": {"O1": -1.0, "O2": -1.12}, "mean_basin_volumes_Å3": {"Au": 17.9, "Te": 10.5, "O": 14.0}}, "ground_state": {"method": "r²SCAN+rVV10", "program": "our DFT code", "energy_above_hull_meV_per_atom": 189, "magnetic_order": "none"}, "notes_on_the_results": {"notes": ["The remaining notes are on the crystal's structure and ground state.", "Another structure of this formula, one built by analogy with a form of CuTeO₄, in space group P2_1/c, lies 91 meV per atom below the crystal."]}, "run_times": {"this_property": ["Our DFT code, r²SCAN+rVV10 single point with Bader charges (6 atoms, 960 k-points): 27 s on 4 vCPUs (Intel Xeon)."]}}